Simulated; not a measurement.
{"material": "P-4m2 AlInAs₂(001) [zincblende (100)] on C2/c V₂Se₉(110)", "family": "junctions of semiconductors and insulators", "design": {"substrate": "V2Se9", "film": "AlInAs2", "fit": 1}, "method": "One abrupt interface between two stoichiometric slabs in vacuum, at 0 K, with the film strained to the substrate. Indices are on the axes of each space group's standard setting. Each crystal was relaxed beforehand in r²SCAN+rVV10 in VASP. The learned potential PET-MAD ranked its faces and endings, and with D3 chose the arrangement, and but for magnetic metals and some other magnets set the film's thinning and inner displacements and each slab's far face, which DFT holds as they are. r²SCAN+rVV10 in our DFT code (PAW, 480 eV, dipole correction) relaxed up to 6 Å on each side of the interface, and the same atoms of each slab alone, for up to three pairs of endings. The values are those of the pair with the highest work of separation less the cost of its two cuts, which is the potential's less what the bare slabs gain in DFT. Band edges are those of the unstrained bulk crystals in HSE06, plus any spin–orbit shift from r²SCAN in VASP, lined up by the atoms' potentials in each slab's middle, and followed to the interface along any field there.", "check_against_measurements": {"summary": "The valence offsets were compared with published measurements on 103 pairs, whatever face was measured, and the conduction offsets on 40, many of them derived from measured gaps. They were 0.91 and 0.93 eV off (root mean square). Half of the valence offsets were within 0.38 eV, but 19 missed by over 1 eV, and the worst by 3.9 eV. Sorted afterwards, those with a face that is said to be made neutral by a partly filled plane, or with a warning of a field, did no better than predicting no change, and those with a gap of over 6 eV were about 1.2 eV off. The work and the dipole are unchecked. About a fifth of the library was added after this comparison: most of its magnets, ordered alloys and semimetals, every crystal of over 24 atoms, and those with Pr, Nd or a noble gas.", "properties": {"valence offset": {"bar": "missed, with a mean error in a change of 0.92 eV, against a bar of 0.35 and 1.76 for predicting no change", "least_change_taken_as_resolved": "0.95 eV"}, "conduction offset": {"bar": "missed, with a mean error in a change of 0.70 eV, against a bar of 0.35 and 1.42 for predicting no change", "least_change_taken_as_resolved": "0.95 eV"}}}, "warnings": ["Under this face, AlInAs₂'s ordered cell has planes with unlike shares of In and Al, where a random alloy's are alike. So its bare levels and the values belong to this ordering and ending, and needn't be the alloy's.", "AlInAs₂ is a small ordered cell, which stands for a crystal whose mixed atoms are usually disordered. Its gap and band edges may differ from a random one's by a few tenths of an eV.", "Nothing tests how far the two crystals would react in time, or whether this interface could be grown. Other faces, endings or oxygen contents can give very different values."], "caution": "Some of these results are doubtful; see the notes after them.", "substrate": {"formula": "V2Se9", "space_group": "C2/c", "lattice_lengths_A": [10.542, 12.554, 8.15], "face": "(110)", "cells_in_the_ending": 1, "outer_planes_before_relaxing": "Se, Se at 0.7 Å, VSe at 1.1 Å, Se₄ at 2.4 Å (the cut goes through a plane of Se₂, and leaves it partly filled, with Se)", "on_the_relaxed_bare_face": "each element's outermost atom lies at a depth of 0.0 Å for Se and 1.7 Å for V", "hse06_gap_eV": 1.53, "r2scan_rvv10_gap_without_spin_orbit_coupling_eV": 0.8, "spin_orbit_coupling_included": true, "bare_ionisation_energy_eV": 5.75, "bare_electron_affinity_eV": 4.22}, "film": {"formula": "AlInAs2", "space_group": "P-4m2", "lattice_lengths_A": [4.14, 4.14, 5.898], "face": "(001)", "cells_in_the_ending": 2, "outer_planes_before_relaxing": "In, As₂ at 1.6 Å, Al₂ at 2.9 Å", "on_the_relaxed_bare_face": "each element's outermost atom lies at a depth of 0.0 Å for In, 0.3 Å for As and 1.8 Å for Al", "note": "The lattice lengths are the unstrained crystal's, and the bare levels the strained film's.", "hse06_gap_eV": 1.4, "r2scan_rvv10_gap_without_spin_orbit_coupling_eV": 1.22, "spin_orbit_coupling_included": true, "bare_ionisation_energy_eV": 4.83, "bare_electron_affinity_eV": 3.43}, "fit": "4 cells of AlInAs₂(001) on 1 of V₂Se₉(110), with [010] along [001], in 66.6 Å² and 130 atoms; the film is strained by +2.0% and −4.7% in the plane and +1.6% along its normal", "values": {"valence_offset_eV": 0.29, "conduction_offset_eV": 0.15, "work_of_separation_J_per_m2": 0.61, "shortest_distance_across_A": 2.49, "interface_dipole_eV": -0.64, "alignment": "staggered (type II), with the lower conduction edge in V₂Se₉ and the higher valence edge in AlInAs₂"}, "standard_errors": {}, "definitions": {"valence_offset_eV": "The film's valence edge less the substrate's.", "conduction_offset_eV": "The film's conduction edge less the substrate's.", "work_of_separation_J_per_m2": "The energy to part the interface into two relaxed slabs, with the film still strained.", "shortest_distance_across_A": "The shortest distance between an atom of the substrate and one of the film.", "interface_dipole_eV": "How far joining raises the film's levels against the substrate's, from where a common vacuum level puts them."}, "search": ["the learned potential PET-MAD, with D3's dispersion, relaxed 32 placings, and has a work of separation of 0.54 J/m² for this one", "V₂Se₉ ends, before relaxing and in one cell of its face, in Se, Se at 0.7 Å, VSe at 1.1 Å, Se₄ at 2.4 Å (the cut goes through a plane of Se₂, and leaves it partly filled, with Se)", "AlInAs₂(001) is made neutral by a partly filled outer plane, and ends, before relaxing and in 2 cells of its face, in In, As₂ at 1.6 Å, Al₂ at 2.9 Å", "AlInAs₂'s indices are on its ordered cell's axes, and its (001) is the (100) face of its parent zincblende"], "other_endings": [], "bonding": "shortest distance across 2.49 Å (As–Se, the film's atom first); contacts within 1.17 times their covalent radii and 0.7 Å of both atoms' shortest: As–Se 3.0 per nm² at 2.49–2.70 Å, In–Se 4.5 per nm² at 2.66–2.74 Å", "structure": {"cell_A": [[8.15, 0.0, 0.0], [-0.555, 8.178, 0.0], [0.0, 0.0, 60.48]], "symbols": "Se Se V Se Se Se Se Se V Se Se Se Se V Se Se Se Se Se V Se Se Se Se V Se Se Se Se Se V Se Se Se Se V Se Se Se Se Se V Se Se Se Se V Se Se Se Se Se V Se Se Se Se V Se Se Se Se Se V Se Se In As As Al Al As As In In As As Al Al As As In In As As Al Al As As In In As As Al Al As As In In As As Al Al As As In In As As Al Al As As In In As As Al Al As As In In As As Al Al As As In", "substrate_atoms": 66, "positions_from_the_learned_potential_A": [[5.01, 5.8, 6.76], [3.11, 3.16, 7.6], [5.43, 4.1, 8.42], [7.03, 5.81, 7.86], [1.71, 4.21, 9.18], [5.54, 1.68, 8.75], [2.64, 7.87, 9.34], [1.18, 0.81, 9.31], [3.16, 2.19, 9.94], [7.37, 3.02, 9.57], [4.41, 4.62, 10.38], [0.35, 6.11, 11.44], [6.15, 7.09, 11.45], [2.14, 0.2, 11.55], [4.25, 1.51, 12.09], [2.25, 2.63, 12.25], [7.84, 0.73, 12.4], [2.79, 6.32, 12.4], [6.31, 4.3, 13.57], [7.31, 6.61, 13.67], [1.61, 7.54, 14.04], [0.14, 4.53, 14.72], [5.24, 7.46, 14.82], [3.77, 4.44, 15.5], [6.21, 5.37, 15.86], [7.22, 7.68, 15.97], [2.58, 5.66, 17.13], [6.24, 3.07, 17.14], [3.7, 1.15, 17.34], [1.72, 2.32, 17.36], [3.79, 3.6, 17.99], [7.42, 4.9, 18.04], [5.0, 5.89, 18.1], [0.93, 7.55, 19.48], [7.21, 0.36, 19.54], [2.69, 1.66, 19.59], [4.77, 2.94, 20.22], [2.79, 4.11, 20.24], [0.25, 2.19, 20.45], [3.35, 7.78, 20.45], [6.86, 5.75, 21.62], [-0.28, 8.07, 21.72], [2.72, 0.82, 22.08], [0.69, 5.98, 22.77], [6.35, 0.74, 22.86], [4.32, 5.9, 23.55], [6.77, 6.83, 23.91], [0.18, 0.96, 24.01], [3.15, 7.18, 25.11], [6.76, 4.59, 25.22], [4.26, 2.69, 25.51], [2.24, 3.77, 25.57], [4.32, 5.14, 26.07], [-0.21, 6.39, 26.14], [5.57, 7.38, 26.09], [2.39, 0.73, 27.69], [7.28, 2.09, 27.66], [3.24, 3.29, 27.8], [5.21, 4.65, 28.39], [3.25, 5.8, 28.26], [0.64, 3.73, 28.58], [4.93, 1.38, 28.51], [7.17, 7.58, 29.63], [0.94, 1.46, 29.29], [2.71, 2.9, 30.29], [1.6, 0.1, 31.38], [1.97, 0.88, 53.72], [1.85, 3.34, 53.5], [1.55, 6.59, 53.5], [7.67, 6.99, 52.03], [7.95, 2.91, 52.06], [7.8, 4.94, 50.65], [3.76, 4.96, 50.66], [1.98, 0.86, 49.03], [1.7, 4.95, 49.03], [1.84, 2.91, 47.41], [1.56, 7.0, 47.41], [7.67, 7.0, 46.03], [7.95, 2.91, 46.03], [-0.34, 4.95, 44.67], [3.74, 4.95, 44.67], [1.98, 0.86, 43.04], [1.7, 4.95, 43.04], [1.84, 2.91, 41.42], [1.56, 7.0, 41.42], [7.67, 7.0, 40.04], [7.95, 2.91, 40.04], [-0.34, 4.95, 38.67], [3.74, 4.95, 38.67], [1.98, 0.86, 37.04], [1.7, 4.95, 37.04], [1.92, 2.93, 35.39], [1.5, 6.99, 35.42], [7.58, 6.84, 34.07], [-0.15, 3.07, 34.07], [7.44, 4.9, 32.52], [4.17, 5.15, 32.59], [1.75, 4.89, 31.85], [5.77, 4.96, 53.72], [5.65, 7.43, 53.5], [5.9, 2.5, 53.5], [3.87, 2.9, 52.03], [3.6, 7.0, 52.06], [4.0, 0.85, 50.65], [-0.04, 0.87, 50.66], [5.78, 4.95, 49.03], [6.05, 0.86, 49.03], [5.64, 7.0, 47.41], [5.91, 2.91, 47.41], [3.88, 2.91, 46.03], [3.6, 7.0, 46.03], [4.02, 0.86, 44.67], [-0.06, 0.86, 44.67], [5.78, 4.95, 43.04], [6.05, 0.86, 43.04], [5.64, 7.0, 41.42], [5.91, 2.91, 41.42], [3.88, 2.91, 40.04], [3.6, 7.0, 40.04], [4.02, 0.86, 38.67], [-0.06, 0.86, 38.67], [5.78, 4.95, 37.04], [6.05, 0.86, 37.04], [5.6, 7.0, 35.48], [5.93, 2.89, 35.4], [3.93, 3.09, 33.96], [3.58, 6.95, 34.1], [3.82, 0.85, 32.72], [7.91, 0.85, 32.86], [5.85, 0.65, 31.03]], "relaxed_positions_A": [[5.01, 5.8, 6.76], [3.11, 3.16, 7.6], [5.43, 4.1, 8.42], [7.03, 5.81, 7.86], [1.71, 4.21, 9.18], [5.54, 1.68, 8.75], [2.64, 7.87, 9.34], [1.18, 0.81, 9.31], [3.16, 2.19, 9.94], [7.37, 3.02, 9.57], [4.41, 4.62, 10.38], [0.35, 6.11, 11.44], [6.15, 7.09, 11.45], [2.14, 0.2, 11.55], [4.25, 1.51, 12.09], [2.25, 2.63, 12.25], [7.84, 0.73, 12.4], [2.79, 6.32, 12.4], [6.31, 4.3, 13.57], [7.31, 6.61, 13.67], [1.61, 7.54, 14.04], [0.14, 4.53, 14.72], [5.24, 7.46, 14.82], [3.77, 4.44, 15.5], [6.21, 5.37, 15.86], [7.22, 7.68, 15.97], [2.58, 5.66, 17.13], [6.24, 3.07, 17.14], [3.7, 1.15, 17.34], [1.72, 2.32, 17.36], [3.79, 3.6, 17.99], [7.42, 4.9, 18.04], [5.0, 5.89, 18.1], [0.93, 7.55, 19.48], [7.21, 0.36, 19.54], [2.69, 1.66, 19.59], [4.77, 2.94, 20.22], [2.79, 4.11, 20.24], [0.25, 2.19, 20.45], [3.35, 7.78, 20.45], [6.86, 5.75, 21.62], [-0.28, 8.07, 21.72], [2.72, 0.82, 22.08], [0.69, 5.98, 22.77], [6.35, 0.74, 22.86], [4.32, 5.9, 23.55], [6.77, 6.83, 23.91], [0.18, 0.96, 24.01], [3.13, 7.15, 25.14], [6.79, 4.58, 25.23], [4.28, 2.68, 25.56], [2.25, 3.76, 25.56], [4.34, 5.13, 26.07], [-0.19, 6.42, 26.1], [5.57, 7.38, 26.1], [2.29, 0.78, 27.61], [7.21, 2.1, 27.71], [3.23, 3.25, 27.84], [5.22, 4.63, 28.41], [3.24, 5.78, 28.23], [0.59, 3.77, 28.61], [4.92, 1.34, 28.55], [7.21, 7.56, 29.63], [0.94, 1.5, 29.26], [2.7, 2.95, 30.3], [1.64, 0.14, 31.35], [1.99, 0.89, 53.74], [1.87, 3.36, 53.52], [1.57, 6.61, 53.52], [7.69, 7.01, 52.06], [7.97, 2.92, 52.09], [7.81, 4.96, 50.68], [3.78, 4.97, 50.68], [2.0, 0.88, 49.05], [1.72, 4.97, 49.05], [1.86, 2.93, 47.43], [1.58, 7.01, 47.43], [7.69, 7.01, 46.06], [7.97, 2.92, 46.06], [-0.32, 4.97, 44.69], [3.76, 4.97, 44.69], [2.0, 0.88, 43.06], [1.72, 4.97, 43.06], [1.86, 2.93, 41.44], [1.58, 7.01, 41.44], [7.69, 7.01, 40.06], [7.97, 2.92, 40.06], [-0.32, 4.97, 38.7], [3.76, 4.97, 38.7], [2.0, 0.88, 37.06], [1.72, 4.97, 37.06], [1.94, 2.95, 35.42], [1.52, 7.0, 35.44], [7.6, 6.82, 34.08], [-0.12, 3.09, 34.08], [7.43, 4.91, 32.51], [4.21, 5.17, 32.57], [1.75, 4.98, 31.83], [5.79, 4.98, 53.74], [5.66, 7.44, 53.52], [5.92, 2.52, 53.52], [3.89, 2.92, 52.06], [3.62, 7.01, 52.09], [4.02, 0.87, 50.68], [-0.02, 0.89, 50.68], [5.79, 4.97, 49.05], [6.07, 0.88, 49.05], [5.65, 7.01, 47.43], [5.93, 2.93, 47.43], [3.89, 2.92, 46.06], [3.62, 7.01, 46.06], [4.03, 0.88, 44.69], [-0.04, 0.88, 44.69], [5.79, 4.97, 43.06], [6.07, 0.88, 43.06], [5.65, 7.01, 41.44], [5.93, 2.93, 41.44], [3.89, 2.92, 40.06], [3.62, 7.01, 40.06], [4.03, 0.88, 38.7], [-0.04, 0.88, 38.7], [5.79, 4.97, 37.06], [6.07, 0.88, 37.06], [5.62, 7.03, 35.5], [5.96, 2.9, 35.42], [3.95, 3.11, 33.96], [3.6, 6.96, 34.12], [3.84, 0.86, 32.72], [7.95, 0.85, 32.86], [5.88, 0.65, 31.02]], "largest_force_eV_per_A": 0.067}, "notes_on_the_results": {"warnings": ["Alone, the slab of V₂Se₉ has states deep in its gap, as a face that isn't fully reconstructed does. Its bare levels, the dipole and the work may therefore be far from a real surface's, and so may the line-up where the crystals hardly bond.", "AlInAs₂'s bare levels, and so the dipole, are those of its partly filled plane, and may be far from a real surface's. So may the line-up, where the crystals hardly bond.", "The joined cell has next to no gap in r²SCAN, so the offsets depend on how the states there are filled."]}, "run_times": ["structure search with the learned potential PET-MAD and D3 (130 atoms): 184 s on 16 vCPUs (AMD EPYC).", "r²SCAN+rVV10 potentials and edges of a bulk crystal in our DFT code, 2 runs (4 to 22 atoms): 4 to 25 s each on 16 vCPUs (AMD EPYC, Intel Xeon).", "HSE06 band edges of a bulk crystal in our DFT code (22 atoms): 12 s on 60 vCPUs (AMD EPYC).", "HSE06 band edges of a bulk crystal in our DFT code (4 atoms): 7 s on 16 vCPUs (AMD EPYC).", "r²SCAN+rVV10 relaxation of a slab in our DFT code, 3 runs (64 to 130 atoms): 132 to 558 s each on 16 vCPUs (Intel Xeon).", "r²SCAN+rVV10 single point of a slab in our DFT code, 3 runs (64 to 130 atoms): 196 to 407 s each on 16 vCPUs (Intel Xeon)."]}